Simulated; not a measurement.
{"title": "Diffusion of Be through TiB₂, as an interstitial", "series": ["Be in conducting borides, oxides and phosphides, between the sites", "Guests in TiB₂, between the sites"], "method": "Plane-wave PAW DFT in our DFT code, in a neutral periodic cell of the ideal crystal, of fixed size, at 0 K, with no zero-point energy or spin–orbit coupling. The learned potential PET-OMat-S 1.0 proposed starting structures, and gives none of the values. r²SCAN relaxed them with quicker settings: a 2×2×2 k-mesh, a smearing of 0.2 eV, coarser grids, larger cores for a host's late metals, and plane waves that fade out around 390 eV. r²SCAN's energies are single points at those structures, on a 6×6×5 mesh (interpolated from a coarser one) with that cutoff at 390 eV and a search for lower electronic and magnetic states, and are extrapolated from a smearing of 0.1 eV to none. PBEsol, RPBE and optB86b-vdW gave single points on the coarse mesh, with spin only where r²SCAN has moments and with those structures stretched to each one's own lattice, and take r²SCAN's correction for the mesh.", "search": "The potential found 7 forms and tried 27 paths between them. r²SCAN then made 15 relaxations, screened the saddles that could matter by single points, and made 6 climbing-image elastic bands, from bent starts. No saddle's vibrations were calculated. The search lets the guest push out a host atom that stays near, but adds no other defect to the ideal crystal. This is diffusion through the perfect lattice, while in a real film grain boundaries are often much faster.", "definitions": "The migration barrier is the highest saddle of the lowest path found on which the guest can travel without end, over the defect's lowest form. The highest saddle over the guest's own element is the solution energy plus the barrier. The guest comes from hexagonal close-packed Be. A relaxation volume is by how much the defect would swell the crystal at a fixed shape (which the bulk modulus also assumes), and directions are on the conventional cell's three axes.", "known_errors": "Interstitials' barriers in compounds haven't been checked against measurements. In tests, a final mesh 1.6 times as dense moved 9 barriers by 0.01 eV on average (0.4% of their size, and 0.03 eV at most), and 21 vacancies' formation energies by 0.03 eV on average (1.4% of their size, and 0.13 eV at most). Cells of twice the size moved 14 barriers by 0.09 eV on average (3.0% of their size, and 0.39 eV at most), and 12 vacancies' formation energies by 0.07 eV on average (2.3% of their size, and 0.29 eV at most). VASP in our DFT code's place moved 7 barriers by 0.01 eV on average (0.3% of their size, and 0.02 eV at most), and 4 vacancies' formation energies by 0.01 eV on average (0.3% of their size, and 0.02 eV at most). The search can miss a lower path or form. Of 53 routes that a test searched again, twice as hard and with other potentials, 4 ended with a saddle or a resting form over 0.1 eV lower, and 2 with one that much higher, by up to 23% of the barrier. ", "host": {"name": "TiB₂", "structure": "AlB₂ type", "space_group": "P6/mmm (191)", "r²SCAN lattice constants, Å": [3.025, 3.025, 3.222], "r²SCAN bulk modulus, GPa": 263, "supercell": "192 sites, at least 12.1 Å from their images", "formation energy, eV per atom": {"r²SCAN": -1.12, "PBEsol": -1.13, "RPBE": -1.04, "optB86b-vdW": -1.1}, "r²SCAN mean Bader charges, e": {"Ti": 1.54, "B": -0.77}, "r²SCAN chemical potentials, in eV from the pure elements'": {"Ti-rich": {"Ti": 0.0, "B": -1.68}, "B-rich": {"Ti": -3.36, "B": 0.0}}}, "values": {"migration barrier, eV": {"r²SCAN": 0.57, "PBEsol": 0.4, "RPBE": 0.51, "optB86b-vdW": 0.44}, "solution energy, eV": {"r²SCAN": 6.15, "PBEsol": 6.05, "RPBE": 5.87, "optB86b-vdW": 5.94}, "highest saddle over the guest's own element, eV": {"r²SCAN": 6.72, "PBEsol": 6.45, "RPBE": 6.38, "optB86b-vdW": 6.38}, "directions": "That barrier is for travel within the (0 0 1) plane or any equivalent.", "migration barrier in all three dimensions, eV": {"r²SCAN": 1.36, "PBEsol": 1.23, "RPBE": 1.26, "optB86b-vdW": 1.23}, "with the guest never resting on a host atom's site": {"lowest such form over the lowest of all, eV": {"r²SCAN": 0.22, "PBEsol": 0.15, "RPBE": 0.23, "optB86b-vdW": 0.15}, "migration barrier from that form, eV": {"r²SCAN": 0.35, "PBEsol": 0.25, "RPBE": 0.29, "optB86b-vdW": 0.29}}, "agreement": "r²SCAN, PBEsol, RPBE and optB86b-vdW put the migration barrier from 0.40 to 0.57 eV, a spread of 30% of r²SCAN's value."}, "rates": {"about": "Each is log₁₀ of a rate in s⁻¹, as ν exp(−E/kT) with that functional's energy. ν is 9.1 THz, the frequency in a sine-shaped well of the limiting hop's r²SCAN height, length and mass. That leaves out the entropy and the number of equivalent hops, which can add two or more decades, and an error of 0.1 eV is 0.75 decades at 400 °C.", "one interstitial's passages over the highest saddle": {"100 °C": {"r²SCAN": 5.3, "PBEsol": 7.5, "RPBE": 6.0, "optB86b-vdW": 7.0}, "400 °C": {"r²SCAN": 8.7, "PBEsol": 10.0, "RPBE": 9.1, "optB86b-vdW": 9.7}, "800 °C": {"r²SCAN": 10.3, "PBEsol": 11.1, "RPBE": 10.5, "optB86b-vdW": 10.9}}}, "the lowest form, in r²SCAN": {"form": "The guest is on a site of B, 0.04 Å from its centre. An atom of B (1.9 Å from the guest) lies off the sites, 1.75 Å from an atom of B.", "guest's nearest atoms' distances, Å": {"B": [1.79, 1.84, 1.84, 1.86]}, "guest's Bader charge, e": 1.42, "guest's Bader volume, Å³": 2.1, "guest's moment, μB": 0.0, "relaxation volume, Å³": 11.9, "atoms around the guest (x y z from it, Å)": "B 0.00 1.79 0.00; B -1.60 -0.91 0.06; B 1.60 -0.91 0.06; B 0.00 0.98 -1.58; Ti 0.00 -1.74 -1.57; Ti 0.00 -1.76 1.64; Ti -1.54 0.87 1.66; Ti 1.54 0.87 1.66; Ti 1.87 0.86 -1.57; Ti -1.87 0.86 -1.57; B 1.53 -2.63 0.04; B -1.53 -2.63 0.04; B 1.56 2.63 0.06; B -1.56 2.63 0.06; B -3.09 -0.02 0.10; B 3.09 -0.02 0.10; B 0.00 0.01 -3.12; B 0.00 0.00 3.24; B 0.00 -3.49 0.03"}, "the highest saddle, in r²SCAN": {"on a hop in which": "the guest moves 1.51 Å", "guest's nearest atoms' distances, Å": {"B": [1.75, 1.77], "Ti": [1.95, 2.0, 2.01]}, "guest's Bader charge, e": 1.3, "guest's Bader volume, Å³": 2.3, "guest's moment, μB": 0.0, "relaxation volume, Å³": 9.3, "atoms around the guest (x y z from it, Å)": "B 0.08 -0.04 -1.75; B 0.08 -0.04 1.77; Ti -1.69 0.98 0.04; Ti 0.09 -2.00 0.04; Ti 1.78 0.92 0.04; B -1.44 -0.90 -1.56; B 0.06 1.70 -1.56; B -1.45 -0.91 1.64; B 0.06 1.71 1.64; B 1.59 -0.92 -1.58; B 1.59 -0.92 1.65; B -2.97 -0.03 -1.59; B -1.46 2.59 -1.59; B -2.97 -0.03 1.66; B -1.46 2.59 1.66; B -1.44 -2.66 -1.58; B 1.59 2.58 -1.58; B -1.45 -2.66 1.65; B 1.59 2.59 1.65; Ti -2.96 -1.78 0.03; Ti 0.06 3.46 0.03; B 1.59 -2.67 -1.59"}, "path": {"about": "Energies here are r²SCAN's with the quicker settings, over form A, which is the lowest with the final ones. These hops can be repeated without end, and each round advances the guest by 1.51 Å along [0 1 0] on average.", "forms": {"A": {"energy, eV": 0.0, "form": "The guest is on a site of B, 0.04 Å from its centre. An atom of B (1.9 Å from the guest) lies off the sites, 1.75 Å from an atom of B."}, "B": {"energy, eV": 0.26, "form": "The guest lies off the sites, 1.51 Å from the nearest."}}, "hops": [{"from": "B", "to": "B", "in which": "the guest moves 1.51 Å", "top, eV": 0.56}]}, "run_times": ["r²SCAN relaxation of the perfect supercell, in our DFT code (192 atoms): 76 s on 16 vCPUs (AMD EPYC).", "r²SCAN single points at the full cutoff, on the fine mesh with a search for lower electronic states, and on the coarse mesh, in our DFT code (192 atoms): 831 s on 16 vCPUs (Intel Xeon).", "single points in PBEsol, RPBE, optB86b-vdW, in our DFT code (192 atoms): 170 s on 8 vCPUs (AMD EPYC).", "relaxations of a reference crystal or molecule in each functional, in our DFT code, 8 runs (2 to 36 atoms): 5 to 49 s each on 8 vCPUs (AMD EPYC).", "a search for forms and paths with the learned potential PET-OMat-S 1.0, which only proposes structures (193 atoms): 837 s on 8 vCPUs (AMD EPYC).", "a stretch of the search for the lowest path, which is many r²SCAN relaxations and elastic bands, in our DFT code (193 atoms): 267 s on one H100.", "r²SCAN single points at the full cutoff, on the fine mesh with a search for lower electronic states, and on the coarse mesh, in our DFT code, 4 runs (193 atoms): 36 to 40 s each on one H100.", "single points in PBEsol, RPBE, optB86b-vdW, in our DFT code (193 atoms): 24 s on one H100."]}